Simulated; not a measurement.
{"formula": "Eu6CrSi2S14", "space_group": "P3", "property": "magnetic ground state among collinear orders", "method": {"name": "r²SCAN", "program": "dft", "known_error": "On metals of V to Ni other than oxides and halides in our tests, it told rightly whether a magnet has a net moment or is an antiferromagnet in 82 of 96, made strong magnets' net moments 14% too large on average, and gave moments to 13 of 22 that have no magnetic order. Its competing phases and elements may have used any of our builds. Put on one zero, their energies agreed within 0.13 meV per atom in nine of ten, but about one magnetic run in fifty ended in another state."}, "notes": ["The moments are spins alone, and a site's is that within a sphere whose radius is about 0.4 of its atom's shortest bond.", "A label such as Eu1 counts that element's sites, in the structure's order.", "The polarisation is averaged over about 0.1 eV.", "r²SCAN can make the volume of a compound of divalent Eu 5% too small.", "r²SCAN can give a metal moments that are too large, or that the real one lacks, and can choose the wrong order."], "caution": "Some of these results are doubtful; see the notes after them.", "structure": {"cell": {"a": 10.051, "c": 5.844}, "sites": [["Eu", "3d", 0.13, 0.3659, 0], ["Eu", "3d", 0.3612, 0.2298, 0.5], ["Cr", "1a", 0, 0, 0.7791], ["Si", "1b", "1/3", "2/3", 0.4213], ["Si", "1c", "2/3", "1/3", 0.9189], ["S", "1b", "1/3", "2/3", 0.7804], ["S", "1c", "2/3", "1/3", 0.2772], ["S", "3d", 0.0863, 0.2311, 0.5518], ["S", "3d", 0.1097, 0.5868, 0.2845], ["S", "3d", 0.2307, 0.1491, 0.0109], ["S", "3d", 0.5264, 0.1098, 0.7794]], "relaxed_in": "r²SCAN", "starting_structure": "a guess, made by putting other elements into another crystal's structure, and relaxing or resizing it with learned potentials"}, "values": {"magnetic_order": "ferromagnetic", "kind_of_order_is_decided_in_this_method": true, "net_moment_μB_per_formula_unit": 40.0, "magnetisation_T": 0.91, "site_moments_μB": {"Eu1": 6.42, "Eu2": 6.42, "Cr": 2.62, "S1": -0.04, "S2": -0.03, "S3": -0.17, "S4": -0.05, "S5": -0.22, "S6": -0.07}, "spin_polarisation_at_fermi_level_percent": 100, "whole_band_gap_of_the_insulating_spin_eV": 2.73, "list_of_orders": [{"order": "parallel spins", "energy_meV_per_magnetic_atom": 0}, {"order": "spins opposed in none of the Cr–Cr pairs at 5.84 Å, none of the Eu1–Eu2 pairs at 4.32 Å, 2/3 of the Eu1–Eu1 pairs at 4.63 Å and none of the Cr–Eu1 pairs at 3.48 Å", "energy_meV_per_magnetic_atom": 9.0}, {"order": "spins opposed in none of the Cr–Cr pairs at 5.84 Å, 2/3 of the Eu1–Eu2 pairs at 4.32 Å, 2/3 of the Eu1–Eu1 pairs at 4.63 Å and 1/3 of the Cr–Eu1 pairs at 3.48 Å", "energy_meV_per_magnetic_atom": 23}, {"order": "Cr opposed to Eu (spins opposed in none of the Cr–Cr pairs at 5.84 Å, none of the Eu1–Eu2 pairs at 4.32 Å, none of the Eu1–Eu1 pairs at 4.63 Å and all of the Cr–Eu1 pairs at 3.48 Å)", "energy_meV_per_magnetic_atom": 24}, {"order": "spins opposed in all of the Cr–Cr pairs at 5.84 Å, half of the Eu1–Eu2 pairs at 4.32 Å, none of the Eu1–Eu1 pairs at 4.63 Å and none of the Cr–Eu1 pairs at 3.48 Å", "energy_meV_per_magnetic_atom": 27}]}, "ground_state": {"method": "r²SCAN", "program": "dft", "energy_above_hull_meV_per_atom": 8}, "notes_on_the_results": {"notes": ["By their coarse meshes of k-points, the list's energies can be several meV off.", "This is the lowest state found from 15 collinear starts. The list's distances and energies, per Eu or Cr atom, are from rougher runs with fewer k-points, on the structure relaxed from parallel spins. With the full k-points, and relaxed only where that promised a gain, the best other state lies 9.1 meV per Eu or Cr atom higher. The list leaves out further states, from +28 up.", "It is a half-metal, with its gap in the minority spin. r²SCAN puts europium's filled 4f states too high, which often closes a gap, and then makes its magnetic order and spin polarisation unreliable. In that functional the crystal's electrons nearly fill whole bands, so the real one may well be a semiconductor."]}}